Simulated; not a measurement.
{"property": "nucleation of a metal on a surface: a small cluster, flat against heaped", "metal": "Mg", "atoms": 6, "substrate": "α-cristobalite SiO₂(101) with 2.4 OSiMe₃ and 2.4 OH per nm²", "series": ["Mg clusters on α-cristobalite SiO₂(101) with 2.4 OSiMe₃ and 2.4 OH per nm², by the number of atoms", "Clusters of 6 atoms on α-cristobalite SiO₂(101) with 2.4 OSiMe₃ and 2.4 OH per nm², by the metal", "Clusters of 6 Mg atoms, by the substrate"], "slab": "The slab was cut from the bulk crystal, with two sheets of tetrahedra. Its lowest layers are held at the bulk's places, and their cut bonds are capped with H. Its top was annealed with the learned potential PET-MAD-S 1.6, and r²SCAN+rVV10 then chose among several forms. SiMe₃ took the place of H in half of the silanols. Its cell has 160 atoms. The groups are crowded, and this is one of several ways to place them.", "method": "Plane-wave PAW DFT, with a dipole correction, a 2×2 k-mesh and 0.03 eV of Gaussian smearing, from which the energies are extrapolated to none. r²SCAN+rVV10 (cutoff 570 eV) chose the structures. PBEsol (510 eV) and rev-vdW-DF2 (510 eV) relaxed those again wherever they give a value, with no wider search. All are on r²SCAN+rVV10's lattice. HSE06+D3(BJ) (510 eV) gives single points on r²SCAN+rVV10's structures. In the DFT code each final energy had a search for lower electronic states with collinear spins, which doesn't try every magnetic order. There is no spin–orbit, zero-point or thermal term, and no vibrations were calculated. The free atom is in each method's lowest state, which needn't be the real atom's.", "search": "The learned potentials PET-MAD-S v1.6.0 and PET-OMat-S v1.0.0 (with D3) and a third one relaxed 658 random, grown and altered starts, some of them as deep as the lone adatom, and any that split or came within 4.3 Å of its periodic image was dropped. r²SCAN+rVV10 at 450 eV on a 1×1 k-mesh shifted off Γ began to relax 37 of their low structures, and went on with 9, of which 5 had the full settings. A potential also chose some of the relaxations' steps, but every structure here ends on DFT's own forces (at most 0.06 eV/Å, or 0.08 in the other relaxed methods).", "definitions": "A cluster is heaped if an atom sits on top of others, or stands over 1.2 Å above one and clearly further from the slab, so an upright one counts. Any other is called flat, and can be tilted, puckered or even three-dimensional. Either may be a saddle. One under which a bond of the slab has parted counts apart, as reacted. Reactions, alloying and defects weren't searched for. But for their difference, the energies are of the lower of flat and heaped, and a positive binding is a gain.", "known_errors": "This method missed our own marks against measurements. In r²SCAN+rVV10, dimers' binding on metals had a median error of 47% (0.09 eV; always guessing the measured median gives 34%), too strong in 6 of 14, with the right sign in 10 of 11 changes over 0.1 eV. Lone atoms' binding, nearly all on metals, had a median error of 26% (0.53 eV; always guessing the measured median gives 15%), too strong in 21 of 26, with the right sign in 48 of 62 changes over 0.1 eV. Whether the flat cluster of six is the lower gave the observed wetting in 50 of 59 pairs, and wrongly said 'wets' in 9 and 'does not wet' in 0, while guessing that metals alone are wetted gets 50. No nitride, silica or passivated face was among these. A search of twice the effort from another seed, on 25 random pairs of this sort, ended over 0.1 eV lower for 8 of 129 structures and as much higher for 1 (by at most 1.2 eV, or 11% of that one's binding against free atoms). It found 6 forms that the first hadn't, and missed 3. With a denser mesh (and a metal one layer thicker) or a wider sheet, the binding per atom of 12 clusters of four against free atoms moved by at most 0.09 eV (2%). Heaped less flat moved by at most 0.11 eV (10% of its mean size), but for one case whose new search missed the lowest heap, by 2.0 eV.", "doubts": ["Some of these results are doubtful; see the notes after them."], "note": "Its flat form's atoms differ in height by 1.4 Å, so that form isn't a level layer. Its heaped form reaches 3.6 Å deeper than the flat one, into the surface or a hollow of it, and so isn't a mound on top.", "energies_eV": {"heaped less flat, for the whole cluster (positive if flat is lower)": {"r²SCAN+rVV10": -0.99, "PBEsol": -0.87, "rev-vdW-DF2": -0.61, "HSE06+D3(BJ)": -0.8}, "binding per atom, against lone adatoms": {"r²SCAN+rVV10": 0.45, "PBEsol": 0.46, "rev-vdW-DF2": 0.24, "HSE06+D3(BJ)": 0.13}, "binding of the last atom, against a lone adatom": {"r²SCAN+rVV10": 0.7, "PBEsol": 0.74, "rev-vdW-DF2": 0.36}, "energy per atom over the bulk metal": {"r²SCAN+rVV10": 1.2, "PBEsol": 1.14, "rev-vdW-DF2": 0.97}, "binding per atom, against free atoms": {"r²SCAN+rVV10": 0.61, "PBEsol": 0.57, "rev-vdW-DF2": 0.4, "HSE06+D3(BJ)": 0.58}, "binding against two clusters, of 4 and 2 atoms": {"r²SCAN+rVV10": 1.16, "PBEsol": 1.13, "rev-vdW-DF2": 0.66, "HSE06+D3(BJ)": 0.68}, "binding against two clusters, of 3 and 3 atoms": {"r²SCAN+rVV10": 1.17, "PBEsol": 1.24, "rev-vdW-DF2": 0.73}}, "agreement_on_the_sign": {"heaped less flat, for the whole cluster (positive if flat is lower)": "all 4 methods agree", "binding per atom, against lone adatoms": "all 4 methods agree"}, "reacted_over_the_lowest_intact_in_r²SCAN+rVV10_eV": -3.74, "structures_in_r²SCAN+rVV10": {"surface_cell_ang": [[12.86, 0.0], [-2.05, 12.69]], "flat": {"shape": "three-dimensional", "raised_atoms": 0, "distances_between_neighbours_ang": [3.09, 3.09, 3.09, 3.13, 3.14, 3.18, 3.29, 3.3, 3.3], "each_atom's_nearest_in_the_slab_ang": ["H 3.49", "H 3.39", "H 3.16, H 3.63", "H 3.53", "H 3.29", "H 3.43"], "heights_over_the_clean_slab's_highest_atom_but_H_ang": [3.02, 2.14, 2.44, 2.01, 3.2, 3.36], "largest_move_of_a_slab_atom_but_H_ang": 0.12, "bader_charge_e": 0.22, "atoms'_Hirshfeld_moments_muB": [0.0, 0.0, 0.0, 0.0, 0.0, 0.0], "moment_of_the_cell_muB": 0.0, "highest_filled_and_lowest_empty_level_on_the_mesh_from_the_vacuum_eV": [-3.91, -2.83], "binding_within_the_cluster_lifted_off_and_frozen_eV": 2.11, "binding_of_that_frozen_cluster_to_the_slab_eV": 0.56, "distance_to_its_periodic_image_ang": 7.0, "atoms_from_its_middle_ang": ["Mg -3.27 -1.04 0.32", "Mg -1.33 1.19 -0.56", "Mg -0.32 -1.94 -0.26", "Mg 2.73 -2.15 -0.68", "Mg 1.72 0.52 0.51", "Mg 0.48 3.44 0.67"], "nearest_slab_atoms_ang": ["H -1.94 -1.28 -2.89", "H 1.13 0.29 -2.72", "H 2.86 2.74 -1.71", "H 0.55 3.73 -2.77", "H 4.53 -0.30 -3.08", "H -0.38 2.57 -3.73", "H 2.42 -0.31 -3.76", "H -4.07 -0.36 -3.13", "H -2.67 -4.30 -1.73"]}, "heaped": {"shape": "three-dimensional", "raised_atoms": 5, "distances_between_neighbours_ang": [2.89, 2.98, 3.0, 3.04, 3.04, 3.04, 3.09, 3.18, 3.23, 3.25, 3.28], "each_atom's_nearest_in_the_slab_ang": ["H 3.65", "H 2.81, H 2.96, H 3.22", "H 3.25", "O 2.13", "H 3.39", "H 3.26"], "heights_over_the_clean_slab's_highest_atom_but_H_ang": [2.99, 0.51, 1.3, -1.62, 3.23, 3.3], "largest_move_of_a_slab_atom_but_H_ang": 0.94, "atoms'_Hirshfeld_moments_muB": [0.2, 0.0, 0.1, -0.1, 0.0, 0.0], "moment_of_the_cell_muB": 0.0, "highest_filled_and_lowest_empty_level_on_the_mesh_from_the_vacuum_eV": [-3.79, -2.74], "binding_within_the_cluster_lifted_off_and_frozen_eV": 2.73, "binding_of_that_frozen_cluster_to_the_slab_eV": 0.94, "distance_to_its_periodic_image_ang": 9.7, "atoms_from_its_middle_ang": ["Mg 1.88 -1.85 1.37", "Mg 0.55 -0.58 -1.11", "Mg -1.62 1.40 -0.32", "Mg -0.82 1.11 -3.24", "Mg 1.00 1.00 1.61", "Mg -0.99 -1.09 1.68"], "nearest_slab_atoms_ang": ["O -1.67 2.12 -4.91", "H -2.07 2.99 -4.74", "H 2.63 0.27 -2.81", "H -1.28 -2.37 -2.58", "H 1.27 -0.62 -4.46", "H 0.64 3.36 -1.59", "H -3.20 -0.75 -4.15", "H -2.25 -2.16 -1.13", "O -0.93 0.15 -6.38", "H -1.43 4.51 -1.61", "Si -1.73 1.54 -6.47", "H 2.13 2.50 -1.21"]}, "reacted": {"shape": "three-dimensional", "distances_between_neighbours_ang": [2.72, 2.81, 2.89, 2.92, 2.93, 2.98, 2.98, 2.98, 3.01, 3.19, 3.33], "each_atom's_nearest_in_the_slab_ang": ["H 1.97, O 2.30, O 2.38", "H 2.04", "H 1.86, O 2.02", "O 2.49", "H 2.03, O 2.10", "H 1.93, O 2.13, O 2.15, O 2.36"], "heights_over_the_clean_slab's_highest_atom_but_H_ang": [-2.54, 0.27, -1.71, -2.02, -1.45, -2.84], "slab_bonds_parted": {"H–O": 2}, "largest_move_of_a_slab_atom_but_H_ang": 1.51, "atoms'_Hirshfeld_moments_muB": [0.0, 0.0, 0.0, 0.0, 0.0, 0.0], "moment_of_the_cell_muB": 0.0, "highest_filled_and_lowest_empty_level_on_the_mesh_from_the_vacuum_eV": [-3.03, -2.01], "distance_to_its_periodic_image_ang": 7.6, "atoms_from_its_middle_ang": ["Mg -3.19 0.08 -0.83", "Mg 0.73 0.12 1.99", "Mg -0.92 1.67 0.01", "Mg -0.62 -1.22 -0.31", "Mg 2.30 -1.45 0.26", "Mg 1.70 0.81 -1.12"], "nearest_slab_atoms_ang": ["H -2.71 1.94 -0.42", "H 2.26 0.53 0.70", "O 0.09 2.09 -1.70", "O 3.01 -0.82 -1.61", "O -4.21 0.91 -2.71", "O 3.10 2.70 -1.07", "O -5.56 -0.10 -0.96", "H 0.92 2.78 1.12", "O -0.65 -2.23 -2.58", "O 0.49 0.14 -3.27", "H -3.75 0.99 1.53", "H 4.42 0.33 0.30", "H -1.61 -2.74 1.94", "H 0.59 4.13 -0.01", "Si -0.28 1.58 -3.16", "H 0.14 -3.92 0.68", "Si -5.63 0.12 -2.57", "O -2.40 -3.60 -1.06", "C -4.78 0.72 1.77", "C 1.23 3.78 0.80", "H -5.09 -2.39 -0.33", "H -4.44 -1.96 1.24", "O 3.52 1.85 -3.49", "Si -6.03 0.84 0.39", "H 5.39 -1.02 0.92", "H 0.83 -4.04 -0.92", "Si -2.03 -3.12 -2.54", "O -3.22 -2.22 -3.16", "H -5.06 2.78 -0.72", "Si 3.43 3.20 -2.60", "O -1.83 1.32 -3.59", "Si -3.33 1.89 -3.67", "Si 3.20 -1.60 -2.99", "C 5.25 0.07 0.95", "H 3.50 2.09 2.08"]}}, "states_in_HSE06+D3(BJ)": {"flat": {"moment_of_the_cell_muB": 0.0, "highest_filled_and_lowest_empty_level_on_the_mesh_from_the_vacuum_eV": [-4.04, -2.61]}, "heaped": {"moment_of_the_cell_muB": 0.0, "highest_filled_and_lowest_empty_level_on_the_mesh_from_the_vacuum_eV": [-3.84, -2.58]}, "clean slab": {"band_edges_from_the_vacuum_on_a_2x2_mesh_through_Gamma_eV": [-7.51, -0.78]}, "D3's_part_of_heaped_less_flat_which_can_jump_with_coordination_eV": -0.24}, "lone_adatom": {"binding_against_the_free_atom_eV": {"r²SCAN+rVV10": 0.16, "PBEsol": 0.11, "rev-vdW-DF2": 0.16, "HSE06+D3(BJ)": 0.45}, "in_r²SCAN+rVV10": {"each_atom's_nearest_in_the_slab_ang": ["H 2.95, H 3.11, H 3.23, O 3.32, H 3.38"], "heights_over_the_clean_slab's_highest_atom_but_H_ang": [-1.13], "largest_move_of_a_slab_atom_but_H_ang": 0.3, "bader_charge_e": 0.17, "atoms'_Hirshfeld_moments_muB": [0.0], "moment_of_the_cell_muB": 0.0, "highest_filled_and_lowest_empty_level_on_the_mesh_from_the_vacuum_eV": [-4.18, -1.13]}}, "free_atom's_unpaired_electrons": {"r²SCAN+rVV10": 0.0, "PBEsol": 0.0, "rev-vdW-DF2": 0.0, "HSE06+D3(BJ)": 0.0}, "bulk_metal_cohesive_energy_eV": {"r²SCAN+rVV10": 1.82, "PBEsol": 1.72, "rev-vdW-DF2": 1.37}, "clean_slab_in_r²SCAN+rVV10": {"band_edges_from_the_vacuum_on_a_2x2_mesh_through_Gamma_eV": [-6.86, -0.93]}, "other_runs": "Those of the lone adatom, the clean slab and the other references are in this pair's record of two atoms, and each smaller cluster's in its own.", "notes_on_the_results": {"doubts": ["The lone adatom lies 1.1 Å below the slab's highest atom but H, and so in the surface or a hollow of it.", "Under the heaped cluster of 5, a slab atom over 4.5 Å away moved by 0.9 Å, so its energy may include a change of the surface itself.", "An atom of the heaped cluster of 5 lies 1.8 Å below the slab's highest atom but H, and so in the surface or a hollow of it.", "Under the heaped cluster, a slab atom over 4.5 Å away moved by 0.9 Å, so its energy may include a change of the surface itself.", "An atom of the heaped cluster lies 1.6 Å below the slab's highest atom but H, and so in the surface or a hollow of it.", "In r²SCAN+rVV10 the lone adatom has sunk into the surface, while 5 of the 6 atoms of the cluster that the energies use lie over 1.5 Å higher. So its bindings against lone adatoms include the cost of bringing those up, and don't say how atoms bind when they meet on top of the surface.", "The lowest cluster of 4 lies at another depth than this size's, by over 1.5 Å. So a binding that counts from such a one includes a change of place, and can be large and of either sign.", "With 5 and 6 Mg a reacted structure lies lower in r²SCAN+rVV10, so the intact ones that the energies use are only metastable."]}, "run_times": ["relaxations with a learned potential, and not DFT, 5 runs (166 atoms): 1 to 36 s each on one shared H100.", "search for a cluster's structures on the learned potential PET-MAD-S v1.6.0 (166 atoms): 3,538 s on 8 vCPUs (AMD EPYC).", "search for a cluster's structures on the learned potential PET-OMat-S v1.0.0 (166 atoms): 2,501 s on 8 vCPUs (AMD EPYC).", "r²SCAN+rVV10 points of a first look at a cluster, in the DFT code, 6 runs (166 atoms): 13 to 20 s each on one H100.", "r²SCAN+rVV10 points of a first look at a cluster (first steps chosen on PET-MAD-S v1.6.0, corrected to them), in the DFT code, 16 runs (166 atoms): 22 to 48 s each on one H100.", "r²SCAN+rVV10 points of a first look at a cluster (first steps chosen on PET-OMat-S v1.0.0, corrected to them), in the DFT code, 15 runs (166 atoms): 20 to 53 s each on one H100.", "r²SCAN+rVV10 points that relax a cluster (first steps chosen on PET-MAD-S v1.6.0, corrected to them), in the DFT code, 4 runs (166 atoms): 21 to 82 s each on one H100.", "r²SCAN+rVV10 points that relax a cluster, in the DFT code, 5 runs (166 atoms): 13 to 22 s each on one H100.", "r²SCAN+rVV10 points that relax a cluster, with the search for lower states (first steps chosen on PET-MAD-S v1.6.0, corrected to them), in the DFT code, 3 runs (166 atoms): 36 to 87 s each on one H100.", "r²SCAN+rVV10 points that relax a cluster, with the search for lower states, in the DFT code, 2 runs (166 atoms): 43 to 49 s each on one H100.", "search for a cluster's structures at the lone adatom's depth, on the learned potential PET-MAD-S v1.6.0, 2 runs (166 atoms): 695 to 902 s each on 16 vCPUs (AMD EPYC).", "search for a cluster's structures at the lone adatom's depth, on the learned potential PET-OMat-S v1.0.0, 2 runs (166 atoms): 431 to 748 s each on 16 vCPUs (AMD EPYC, Intel Xeon).", "PBEsol points that relax a cluster, with the search for lower states (first steps chosen on PET-MAD-S v1.6.0, corrected to them), in the DFT code (166 atoms): 29 s on one H100.", "rev-vdW-DF2 points that relax a cluster, with the search for lower states (first steps chosen on PET-MAD-S v1.6.0, corrected to them), in the DFT code (166 atoms): 32 s on one H100.", "HSE06+D3(BJ) single point of a cluster on its slab, with the search for lower states, in the DFT code, 2 runs (166 atoms): 59 to 71 s each on one H100.", "r²SCAN+rVV10 single points of a cluster lifted off its slab, with the search for lower states, in the DFT code, 2 runs (6 atoms): 14 to 17 s each on one H100.", "PBEsol points that relax a cluster, with the search for lower states, in the DFT code (166 atoms): 39 s on one H100.", "rev-vdW-DF2 points that relax a cluster, with the search for lower states, in the DFT code (166 atoms): 43 s on one H100."]}